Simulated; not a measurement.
{"formula": "FrEuPS4", "space_group": "P2_1/m", "property": "Bader charges", "method": {"name": "r²SCAN+rVV10, with Bader's analysis of the density", "program": "our DFT code", "known_error": "In our tests on over 100 crystals, our DFT code's and VASP's mean charges of an element differed by 0.01 e in the median, and by about 0.3 e at most, in perchlorates, where our DFT code's match a calculation with all the electrons."}, "notes": ["A Bader charge is not an oxidation state: in a salt it's usually smaller, and in an alloy it also counts how the atoms share the space.", "Our own script averages the atoms' charges, and gives any maximum of the density on a bond between two like atoms of a non-metal or metalloid to those atoms.", "The values leave out spin–orbit coupling.", "The remaining notes are on the crystal's structure and ground state.", "Nearly all the compounds of Fr from which the hull is built are copies of like elements' compounds, so a missing competing phase is likelier than usual.", "r²SCAN can make the volume of a compound of divalent Eu 5% too small.", "r²SCAN puts europium's filled 4f states too high, so the real gap may be much wider than r²SCAN's.", "The ground state's two gaps alone don't show whether spin–orbit coupling has inverted the bands.", "With spin–orbit coupling a gap in r²SCAN+rVV10 is usually too narrow, unless the bands are inverted, so it needn't be nearer the real one than the gap without.", "r²SCAN+rVV10 can choose the wrong magnetic order, or give one to a crystal that really has none."], "caution": "The crystal's structure or ground state is in some doubt; see the notes after the results.", "values": {"mean_charges_e": {"Fr": 0.85, "Eu": 1.52, "P": 1.58, "S": -0.99}, "mean_basin_volumes_Å3": {"Fr": 41.5, "Eu": 19.9, "P": 9.8, "S": 30.4}}, "structure": {"cell": {"a": 6.239, "b": 6.776, "c": 9.799, "beta": 111.51}, "sites": [["Fr", "2e", 0.1792, 0.25, 0.4159], ["Eu", "2e", 0.2854, 0.25, 0.969], ["P", "2e", 0.6721, 0.25, 0.8127], ["S", "2e", 0.8574, 0.25, 0.0348], ["S", "2e", 0.8788, 0.25, 0.6944], ["S", "4f", 0.4657, 0.0045, 0.7709]], "relaxed_in": "r²SCAN+rVV10", "starting_structure": "a guess, made by putting other elements into another crystal's structure, with its cell estimated from like compounds, by learned potentials and a fit to DFT's volumes"}, "ground_state": {"method": "r²SCAN+rVV10", "program": "our DFT code", "energy_above_hull_meV_per_atom": 0, "magnetic_order": "ferromagnetic", "kind_of_order_is_decided_in_this_method": false}, "notes_on_the_results": {"notes": ["The remaining notes are on the crystal's structure and ground state.", "The magnetic order is undecided, since the lowest states are too close to rank with confidence."]}, "run_times": {"this_property": ["Our DFT code, r²SCAN+rVV10 single point with Bader charges (14 atoms, 96 k-points, spin-polarised): 66 s on 16 vCPUs (Intel Xeon)."]}}